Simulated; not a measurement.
{"material": "P-3m1 MgBr₂(0001) on I4/mmm Na₄OI₂(001)", "family": "junctions of semiconductors and insulators", "design": {"substrate": "Na4OI2", "film": "MgBr2", "fit": 1}, "method": "One abrupt interface between two stoichiometric slabs in vacuum, at 0 K, with the film strained to the substrate. Indices are on the axes of each space group's standard setting. Each crystal was relaxed beforehand in r²SCAN+rVV10 in VASP. The learned potential PET-MAD ranked its faces and endings, and with D3 chose the arrangement, and but for magnetic metals and some other magnets set the film's thinning and inner displacements and each slab's far face, which DFT holds as they are. r²SCAN+rVV10 in our DFT code (PAW, 480 eV, dipole correction) relaxed up to 6 Å on each side of the interface, and the same atoms of each slab alone, for up to three pairs of endings. The values are those of the pair with the highest work of separation less the cost of its two cuts, which is the potential's less what the bare slabs gain in DFT. Band edges are those of the unstrained bulk crystals in HSE06, plus any spin–orbit shift from r²SCAN in VASP, lined up by the atoms' potentials in each slab's middle, and followed to the interface along any field there.", "check_against_measurements": {"summary": "The valence offsets were compared with published measurements on 103 pairs, whatever face was measured, and the conduction offsets on 40, many of them derived from measured gaps. They were 0.91 and 0.93 eV off (root mean square). Half of the valence offsets were within 0.38 eV, but 19 missed by over 1 eV, and the worst by 3.9 eV. Sorted afterwards, those with a face that is said to be made neutral by a partly filled plane, or with a warning of a field, did no better than predicting no change, and those with a gap of over 6 eV were about 1.2 eV off. The work and the dipole are unchecked. About a fifth of the library was added after this comparison: most of its magnets, ordered alloys and semimetals, every crystal of over 24 atoms, and those with Pr, Nd or a noble gas.", "properties": {"valence offset": {"bar": "missed, with a mean error in a change of 0.92 eV, against a bar of 0.35 and 1.76 for predicting no change", "least_change_taken_as_resolved": "0.95 eV"}, "conduction offset": {"bar": "missed, with a mean error in a change of 0.70 eV, against a bar of 0.35 and 1.42 for predicting no change", "least_change_taken_as_resolved": "0.95 eV"}}}, "known_limit": "Our DFT code often warns that a k-mesh, which is shifted off Γ, lacks the crystal's symmetry. For 107 bulk crystals with that warning, the HSE06 gaps were within 0.1 eV of VASP's. Its effect on the slabs is untested.", "warnings": ["Nothing tests how far the two crystals would react in time, or whether this interface could be grown. Other faces, endings or oxygen contents can give very different values."], "substrate": {"formula": "Na4OI2", "space_group": "I4/mmm", "lattice_lengths_A": [4.601, 4.601, 15.753], "face": "(001)", "cells_in_the_ending": 1, "outer_planes_before_relaxing": "NaI, Na₂O at 2.4 Å", "on_the_relaxed_bare_face": "each element's outermost atom lies at a depth of 0.0 Å for I, 0.2 Å for Na and 2.4 Å for O", "hse06_gap_eV": 3.72, "r2scan_rvv10_gap_without_spin_orbit_coupling_eV": 3.06, "spin_orbit_coupling_included": true, "bare_ionisation_energy_eV": 5.36, "bare_electron_affinity_eV": 1.63}, "film": {"formula": "MgBr2", "space_group": "P-3m1", "lattice_lengths_A": [3.824, 3.824, 6.25], "face": "(0001)", "cells_in_the_ending": 1, "outer_planes_before_relaxing": "Br, Mg at 1.5 Å, Br at 3.0 Å", "on_the_relaxed_bare_face": "each element's outermost atom lies at a depth of 0.0 Å for Br and 1.5 Å for Mg", "note": "The lattice lengths are the unstrained crystal's, and the bare levels the strained film's.", "hse06_gap_eV": 5.46, "r2scan_rvv10_gap_without_spin_orbit_coupling_eV": 5.14, "spin_orbit_coupling_included": true, "bare_ionisation_energy_eV": 7.87, "bare_electron_affinity_eV": 2.41}, "fit": "5 cells of MgBr₂(0001) on 3 of Na₄OI₂(001), with [1-100] along [1-10], in 63.5 Å² and 108 atoms; the film is strained by +2.1% and −1.7% in the plane and +0.4% along its normal", "values": {"valence_offset_eV": -2.59, "conduction_offset_eV": -0.85, "work_of_separation_J_per_m2": 0.15, "shortest_distance_across_A": 3.89, "interface_dipole_eV": -0.07, "alignment": "staggered (type II), with the lower conduction edge in MgBr₂ and the higher valence edge in Na₄OI₂"}, "standard_errors": {}, "definitions": {"valence_offset_eV": "The film's valence edge less the substrate's.", "conduction_offset_eV": "The film's conduction edge less the substrate's.", "work_of_separation_J_per_m2": "The energy to part the interface into two relaxed slabs, with the film still strained.", "shortest_distance_across_A": "The shortest distance between an atom of the substrate and one of the film.", "interface_dipole_eV": "How far joining raises the film's levels against the substrate's, from where a common vacuum level puts them."}, "search": ["the learned potential PET-MAD, with D3's dispersion, relaxed 32 placings, and has a work of separation of 0.24 J/m² for this one", "Na₄OI₂ ends, before relaxing and in one cell of its face, in NaI, Na₂O at 2.4 Å", "MgBr₂ ends, before relaxing and in one cell of its face, in Br, Mg at 1.5 Å, Br at 3.0 Å"], "other_endings": [], "bonding": "shortest distance across 3.89 Å (Br–I, the film's atom first); contacts within 1.17 times their covalent radii and 0.7 Å of both atoms' shortest: none", "structure": {"cell_A": [[4.601, 4.601, 0.0], [-9.203, 4.601, 0.0], [0.0, 0.0, 53.76]], "symbols": "I Na Na Na O Na I I Na Na Na O Na I I Na Na Na O Na I I Na Na Na O Na I I Na Na Na O Na I I Na Na Na O Na I I Na Na Na O Na I I Na Na Na O Na I I Na Na Na O Na I Br Mg Br Br Mg Br Br Mg Br Br Mg Br Br Mg Br Br Mg Br Br Mg Br Br Mg Br Br Mg Br Br Mg Br Br Mg Br Br Mg Br Br Mg Br Br Mg Br Br Mg Br", "substrate_atoms": 63, "positions_from_the_learned_potential_A": [[-2.3, 6.9, 7.16], [-4.6, 4.6, 7.35], [-2.29, 4.61, 9.58], [-4.61, 6.9, 9.58], [-4.6, 4.6, 9.59], [-4.6, 4.6, 11.83], [-2.3, 6.9, 11.98], [-4.6, 4.6, 15.05], [-2.3, 6.9, 15.2], [-4.6, 6.9, 17.45], [-2.3, 4.6, 17.45], [-2.3, 6.9, 17.45], [-2.3, 6.9, 19.71], [-4.6, 4.6, 19.86], [-2.3, 6.9, 22.93], [-4.6, 4.6, 23.07], [-2.29, 4.62, 25.35], [-4.61, 6.91, 25.34], [-4.6, 4.61, 25.31], [-4.6, 4.62, 27.58], [-2.29, 6.92, 27.65], [2.3, 2.3, 7.16], [-4.6, 9.2, 7.35], [-6.9, 4.61, 9.58], [-0.01, 2.3, 9.58], [-9.2, 4.6, 9.59], [0.0, 0.0, 11.83], [2.3, 2.3, 11.98], [0.0, 0.0, 15.05], [2.3, 2.3, 15.2], [-0.0, 2.3, 17.45], [-6.9, 4.6, 17.45], [2.3, 2.3, 17.45], [2.3, 2.3, 19.71], [0.0, 0.0, 19.86], [2.3, 2.3, 22.93], [0.0, 0.0, 23.07], [-6.9, 4.6, 25.35], [-0.01, 2.31, 25.34], [-0.0, 0.0, 25.31], [4.6, 4.6, 27.59], [2.29, 2.29, 27.65], [-2.3, 2.3, 7.16], [0.0, 4.6, 7.35], [2.31, 4.61, 9.58], [-0.01, 6.9, 9.58], [0.0, 4.6, 9.59], [-0.0, 4.6, 11.83], [-2.3, 2.3, 11.98], [-0.0, 4.6, 15.05], [-2.3, 2.3, 15.2], [-4.6, 2.3, 17.45], [2.3, 4.6, 17.45], [-2.3, 2.3, 17.45], [-2.3, 2.3, 19.71], [-0.0, 4.6, 19.86], [-2.3, 2.3, 22.93], [0.0, 4.6, 23.07], [2.3, 4.61, 25.35], [-4.6, 2.31, 25.35], [0.0, 4.61, 25.31], [0.01, 4.61, 27.58], [-2.29, 2.32, 27.65], [-1.51, 6.79, 46.6], [-0.89, 4.65, 45.1], [0.65, 6.19, 43.61], [-1.43, 6.88, 40.35], [-0.81, 4.74, 38.85], [0.73, 6.27, 37.36], [-1.42, 6.9, 34.15], [-0.79, 4.75, 32.68], [0.73, 6.28, 31.15], [0.33, 0.35, 46.6], [-3.65, 7.41, 45.1], [-6.71, 4.35, 43.61], [0.42, 0.44, 40.35], [-3.57, 7.5, 38.85], [-6.64, 4.43, 37.36], [0.44, 0.47, 34.13], [-3.54, 7.53, 32.67], [-6.6, 4.46, 31.14], [-5.19, 5.87, 46.6], [-4.57, 3.73, 45.1], [-3.03, 5.27, 43.61], [-5.11, 5.96, 40.35], [-4.49, 3.82, 38.85], [-2.95, 5.35, 37.36], [-5.09, 5.99, 34.14], [-4.47, 3.84, 32.69], [-2.94, 5.36, 31.16], [-2.43, 3.11, 46.6], [-1.81, 0.97, 45.1], [-0.27, 2.51, 43.61], [-2.35, 3.2, 40.35], [-1.73, 1.06, 38.85], [-0.19, 2.59, 37.36], [-2.32, 3.21, 34.15], [-1.71, 1.08, 32.66], [-0.16, 2.62, 31.13], [1.25, 4.03, 46.6], [1.87, 1.89, 45.1], [3.41, 3.43, 43.61], [1.34, 4.12, 40.35], [1.95, 1.98, 38.85], [3.49, 3.51, 37.36], [1.37, 4.13, 34.14], [1.98, 2.0, 32.66], [3.53, 3.56, 31.14]], "relaxed_positions_A": [[-2.3, 6.9, 7.16], [-4.6, 4.6, 7.35], [-2.29, 4.61, 9.58], [-4.61, 6.9, 9.58], [-4.6, 4.6, 9.59], [-4.6, 4.6, 11.83], [-2.3, 6.9, 11.98], [-4.6, 4.6, 15.05], [-2.3, 6.9, 15.2], [-4.6, 6.9, 17.45], [-2.3, 4.6, 17.45], [-2.3, 6.9, 17.45], [-2.3, 6.9, 19.71], [-4.6, 4.6, 19.86], [-2.3, 6.9, 22.93], [-4.6, 4.6, 23.07], [-2.3, 4.61, 25.32], [-4.6, 6.9, 25.32], [-4.6, 4.61, 25.32], [-4.59, 4.61, 27.56], [-2.29, 6.92, 27.74], [2.3, 2.3, 7.16], [-4.6, 9.2, 7.35], [-6.9, 4.61, 9.58], [-0.01, 2.3, 9.58], [-9.2, 4.6, 9.59], [0.0, 0.0, 11.83], [2.3, 2.3, 11.98], [0.0, 0.0, 15.05], [2.3, 2.3, 15.2], [0.0, 2.3, 17.45], [-6.9, 4.6, 17.45], [2.3, 2.3, 17.45], [2.3, 2.3, 19.71], [0.0, 0.0, 19.86], [2.3, 2.3, 22.93], [0.0, 0.0, 23.07], [-6.9, 4.6, 25.33], [-0.0, 2.3, 25.33], [-0.0, -0.0, 25.32], [4.59, 4.59, 27.56], [2.28, 2.28, 27.74], [-2.3, 2.3, 7.16], [0.0, 4.6, 7.35], [2.31, 4.61, 9.58], [-0.01, 6.9, 9.58], [0.0, 4.6, 9.59], [0.0, 4.6, 11.83], [-2.3, 2.3, 11.98], [0.0, 4.6, 15.05], [-2.3, 2.3, 15.2], [-4.6, 2.3, 17.45], [2.3, 4.6, 17.45], [-2.3, 2.3, 17.45], [-2.3, 2.3, 19.71], [0.0, 4.6, 19.86], [-2.3, 2.3, 22.93], [0.0, 4.6, 23.07], [2.3, 4.6, 25.32], [-4.6, 2.31, 25.32], [0.0, 4.61, 25.32], [0.01, 4.61, 27.56], [-2.28, 2.32, 27.73], [-1.54, 6.76, 46.72], [-0.92, 4.62, 45.22], [0.62, 6.16, 43.72], [-1.45, 6.85, 40.47], [-0.84, 4.71, 38.97], [0.7, 6.24, 37.47], [-1.42, 6.9, 34.23], [-0.79, 4.75, 32.74], [0.72, 6.28, 31.24], [0.3, 0.32, 46.72], [-3.68, 7.38, 45.22], [-6.74, 4.32, 43.72], [0.39, 0.41, 40.47], [-3.6, 7.47, 38.97], [-6.66, 4.4, 37.47], [0.44, 0.47, 34.21], [-3.54, 7.52, 32.71], [-6.6, 4.46, 31.21], [-5.22, 5.84, 46.72], [-4.6, 3.7, 45.22], [-3.06, 5.24, 43.72], [-5.14, 5.93, 40.47], [-4.52, 3.79, 38.97], [-2.98, 5.32, 37.47], [-5.09, 5.99, 34.21], [-4.48, 3.83, 32.74], [-2.94, 5.35, 31.23], [-2.46, 3.08, 46.72], [-1.84, 0.94, 45.22], [-0.3, 2.48, 43.72], [-2.38, 3.17, 40.47], [-1.76, 1.02, 38.97], [-0.22, 2.56, 37.47], [-2.33, 3.2, 34.23], [-1.71, 1.08, 32.71], [-0.16, 2.62, 31.21], [1.22, 4.0, 46.72], [1.84, 1.86, 45.22], [3.38, 3.4, 43.72], [1.31, 4.09, 40.47], [1.92, 1.94, 38.97], [3.46, 3.48, 37.47], [1.37, 4.13, 34.21], [1.98, 2.0, 32.7], [3.54, 3.56, 31.21]], "largest_force_eV_per_A": 0.018}, "run_times": ["structure search with the learned potential PET-MAD and D3 (108 atoms): 122 s on 16 vCPUs (AMD EPYC).", "r²SCAN+rVV10 potentials and edges of a bulk crystal in our DFT code, 2 runs (3 to 7 atoms): 4 to 6 s each on 16 vCPUs (AMD EPYC, Intel Xeon).", "HSE06 band edges of a bulk crystal in our DFT code, 2 runs (3 to 7 atoms): 5 to 10 s each on 16 vCPUs (AMD EPYC).", "r²SCAN+rVV10 relaxation of a slab in our DFT code, 3 runs (45 to 108 atoms): 39 to 255 s each on 16 vCPUs (AMD EPYC, Intel Xeon).", "r²SCAN+rVV10 single point of a slab in our DFT code, 3 runs (45 to 108 atoms): 28 to 118 s each on 16 vCPUs (AMD EPYC, Intel Xeon)."]}